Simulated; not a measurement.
{"material": "Pnma LaScO₃(001) on Fm-3m PbS(110)", "family": "junctions of semiconductors and insulators", "design": {"substrate": "PbS", "film": "LaScO3", "fit": 1}, "method": "One abrupt interface between two stoichiometric slabs in vacuum, at 0 K, with the film strained to the substrate. Indices are on the axes of each space group's standard setting. Each crystal was relaxed beforehand in r²SCAN+rVV10 in VASP. The learned potential PET-MAD ranked its faces and endings, and with D3 chose the arrangement, and but for magnetic metals and some other magnets set the film's thinning and inner displacements and each slab's far face, which DFT holds as they are. r²SCAN+rVV10 in our DFT code (PAW, 480 eV, dipole correction) relaxed up to 6 Å on each side of the interface, and the same atoms of each slab alone, for up to three pairs of endings. The values are those of the pair with the highest work of separation less the cost of its two cuts, which is the potential's less what the bare slabs gain in DFT. Band edges are those of the unstrained bulk crystals in HSE06, plus any spin–orbit shift, lined up by the atoms' potentials in each slab's middle, and followed to the interface along any field there. The spin–orbit shifts of PbS are HSE06's own, on that build. They're how far the whole zone's edges move, against the mean potential, when the coupling is turned on. The spin–orbit shifts of LaScO₃ are from r²SCAN in VASP.", "check_against_measurements": {"summary": "The valence offsets were compared with published measurements on 103 pairs, whatever face was measured, and the conduction offsets on 40, many of them derived from measured gaps. They were 0.91 and 0.93 eV off (root mean square). Half of the valence offsets were within 0.38 eV, but 19 missed by over 1 eV, and the worst by 3.9 eV. Sorted afterwards, those with a face that is said to be made neutral by a partly filled plane, or with a warning of a field, did no better than predicting no change, and those with a gap of over 6 eV were about 1.2 eV off. The work and the dipole are unchecked. About a fifth of the library was added after this comparison: most of its magnets, ordered alloys and semimetals, every crystal of over 24 atoms, and those with Pr, Nd or a noble gas.", "properties": {"valence offset": {"bar": "missed, with a mean error in a change of 0.92 eV, against a bar of 0.35 and 1.76 for predicting no change", "least_change_taken_as_resolved": "0.95 eV"}, "conduction offset": {"bar": "missed, with a mean error in a change of 0.70 eV, against a bar of 0.35 and 1.42 for predicting no change", "least_change_taken_as_resolved": "0.95 eV"}}}, "known_limit": "Our DFT code often warns that a k-mesh, which is shifted off Γ, lacks the crystal's symmetry. For 107 bulk crystals with that warning, the HSE06 gaps were within 0.1 eV of VASP's. Its effect on the slabs is untested.", "warnings": ["Nothing tests how far the two crystals would react in time, or whether this interface could be grown. Other faces, endings or oxygen contents can give very different values."], "caution": "Some of these results are doubtful; see the notes after them.", "substrate": {"formula": "PbS", "space_group": "Fm-3m", "lattice_lengths_A": [5.944, 5.944, 5.944], "face": "(110)", "cells_in_the_ending": 1, "outer_planes_before_relaxing": "PbS, PbS at 2.1 Å", "on_the_relaxed_bare_face": "each element's outermost atom lies at a depth of 0.0 Å for Pb and 0.1 Å for S", "hse06_gap_eV": 0.3, "r2scan_rvv10_gap_without_spin_orbit_coupling_eV": 0.59, "spin_orbit_coupling_included": true, "bare_ionisation_energy_eV": 4.57, "bare_electron_affinity_eV": 4.27}, "film": {"formula": "LaScO3", "space_group": "Pnma", "lattice_lengths_A": [5.786, 8.083, 5.672], "face": "(001)", "cells_in_the_ending": 1, "outer_planes_before_relaxing": "O₂, O at 0.6 Å, La₂Sc₂ at 1.2 Å, O at 1.7 Å", "on_the_relaxed_bare_face": "each element's outermost atom lies at a depth of 0.0 Å for O, 0.7 Å for La and 0.9 Å for Sc", "note": "The lattice lengths are the unstrained crystal's, and the bare levels the strained film's.", "hse06_gap_eV": 5.84, "r2scan_rvv10_gap_without_spin_orbit_coupling_eV": 4.51, "spin_orbit_coupling_included": true, "bare_ionisation_energy_eV": 6.42, "bare_electron_affinity_eV": 0.58}, "fit": "1 cell of LaScO₃(001) on 2 of PbS(110), with [100] along [001], in 50.0 Å² and 114 atoms; the film is strained by +4.0% and +2.7% in the plane and −2.4% along its normal", "values": {"valence_offset_eV": -2.28, "conduction_offset_eV": 3.26, "work_of_separation_J_per_m2": 1.08, "shortest_distance_across_A": 2.29, "interface_dipole_eV": -0.43, "alignment": "straddling (type I), with the lower conduction edge in PbS and the higher valence edge in PbS"}, "standard_errors": {}, "definitions": {"valence_offset_eV": "The film's valence edge less the substrate's.", "conduction_offset_eV": "The film's conduction edge less the substrate's.", "work_of_separation_J_per_m2": "The energy to part the interface into two relaxed slabs, with the film still strained.", "shortest_distance_across_A": "The shortest distance between an atom of the substrate and one of the film.", "interface_dipole_eV": "How far joining raises the film's levels against the substrate's, from where a common vacuum level puts them."}, "search": ["the learned potential PET-MAD, with D3's dispersion, relaxed 32 placings of 2 pairs of endings, and has a work of separation of 1.13 J/m² for this one", "PbS ends, before relaxing and in one cell of its face, in PbS, PbS at 2.1 Å", "LaScO₃ ends, before relaxing and in one cell of its face, in O₂, O at 0.6 Å, La₂Sc₂ at 1.2 Å, O at 1.7 Å"], "other_endings": null, "bonding": "shortest distance across 2.29 Å (O–Pb, the film's atom first); contacts within 1.17 times their covalent radii and 0.7 Å of both atoms' shortest: O–Pb 4.0 per nm² at 2.29–2.31 Å, Sc–S 4.0 per nm² at 2.85–2.99 Å, La–S 4.0 per nm² at 3.20–3.28 Å", "structure": {"cell_A": [[0.0, 5.944, 0.0], [-8.407, 0.0, 0.0], [0.0, 0.0, 56.0]], "symbols": "Pb S Pb S Pb S Pb S Pb S Pb S Pb S Pb S Pb S Pb S Pb S Pb S Pb S Pb S Pb S Pb S Pb S Pb S Pb S Pb S Pb S Pb S O O O La Sc Sc La O O O O O O La Sc Sc La O O O O O O La Sc Sc La O O O O O O La Sc Sc La O O O O O O La Sc Sc La O O O O O O La Sc Sc La O O O O O O La Sc Sc La O O O", "substrate_atoms": 44, "positions_from_the_learned_potential_A": [[-4.2, 0.22, 7.45], [-4.21, 2.88, 7.52], [-2.1, 3.02, 9.37], [-2.1, 0.03, 9.3], [-4.2, 0.08, 11.67], [-4.2, 2.87, 11.7], [-2.1, 2.97, 13.69], [-2.1, 0.0, 13.69], [-4.2, 0.0, 15.79], [-4.2, 2.97, 15.79], [-2.1, 2.97, 17.89], [-2.1, 0.0, 17.89], [-4.2, 0.0, 20.0], [-4.2, 2.97, 20.0], [-2.1, 2.97, 22.1], [-2.1, 0.0, 22.1], [-4.23, 0.0, 24.18], [-4.35, 2.99, 24.34], [-2.14, 2.91, 26.41], [-2.05, 5.93, 26.21], [-4.37, 0.14, 28.32], [-4.77, 2.78, 28.79], [-8.41, 0.22, 7.45], [-0.0, 2.88, 7.52], [-6.31, 3.02, 9.37], [-6.3, 0.03, 9.3], [-0.0, 0.08, 11.67], [-8.4, 2.87, 11.7], [-6.3, 2.97, 13.69], [-6.3, 0.0, 13.69], [0.0, 0.0, 15.79], [0.0, 2.97, 15.79], [-6.3, 2.97, 17.89], [-6.3, 0.0, 17.89], [0.0, 0.0, 20.0], [0.0, 2.97, 20.0], [-6.3, 2.97, 22.1], [-6.3, 0.0, 22.1], [-0.07, 5.94, 24.17], [-0.16, 2.93, 24.32], [-6.34, 2.98, 26.42], [-6.18, 0.11, 26.24], [-0.07, 5.9, 28.25], [-0.53, 2.56, 28.8], [-1.24, 3.32, 48.55], [-5.08, 3.32, 48.55], [-7.37, 1.62, 47.92], [-3.16, 4.41, 47.82], [-5.28, 1.52, 47.64], [-1.05, 1.52, 47.65], [-7.37, 4.01, 47.8], [-3.16, 1.05, 47.45], [-0.61, 5.51, 46.68], [-5.72, 5.51, 46.67], [-0.77, 2.44, 45.93], [-5.57, 2.44, 45.93], [-3.16, 4.06, 45.56], [-7.37, 0.98, 45.14], [-5.27, 4.32, 44.99], [-1.06, 4.32, 44.99], [-3.16, 1.64, 44.87], [-7.37, 4.5, 44.47], [-1.56, 0.08, 43.86], [-4.77, 0.08, 43.85], [-1.53, 3.08, 43.35], [-4.78, 3.07, 43.36], [-7.37, 1.55, 42.78], [-3.16, 4.6, 42.33], [-5.26, 1.33, 42.23], [-1.06, 1.33, 42.23], [-7.37, 4.01, 42.12], [-3.16, 1.11, 41.67], [-0.59, 5.53, 41.11], [-5.75, 5.54, 41.1], [-0.59, 2.55, 40.58], [-5.75, 2.56, 40.59], [-3.16, 4.08, 40.01], [-7.37, 1.03, 39.56], [-5.27, 4.3, 39.46], [-1.06, 4.3, 39.46], [-3.16, 1.63, 39.35], [-7.37, 4.52, 38.91], [-1.53, 0.11, 38.34], [-4.78, 0.1, 38.33], [-1.53, 3.08, 37.82], [-4.78, 3.07, 37.82], [-7.37, 1.55, 37.25], [-3.16, 4.6, 36.8], [-5.26, 1.33, 36.69], [-1.06, 1.33, 36.69], [-7.37, 4.01, 36.59], [-3.16, 1.11, 36.14], [-0.59, 5.53, 35.57], [-5.75, 5.54, 35.56], [-0.6, 2.6, 35.07], [-5.73, 2.6, 35.07], [-3.17, 4.12, 34.44], [-7.38, 1.03, 34.03], [-5.26, 4.33, 33.93], [-1.06, 4.33, 33.93], [-3.17, 1.63, 33.81], [-7.38, 4.51, 33.37], [-1.32, 0.27, 33.01], [-5.04, 0.27, 32.98], [-1.55, 3.14, 32.22], [-4.83, 3.2, 32.18], [-7.37, 1.68, 31.66], [-3.1, 4.46, 31.06], [-5.26, 1.28, 31.27], [-1.09, 1.25, 31.26], [-7.31, 4.06, 31.09], [-3.18, 0.92, 31.06], [-0.83, 5.38, 30.35], [-5.7, 5.58, 30.16]], "relaxed_positions_A": [[-4.2, 0.22, 7.45], [-4.21, 2.88, 7.52], [-2.1, 3.02, 9.37], [-2.1, 0.03, 9.3], [-4.2, 0.08, 11.67], [-4.2, 2.87, 11.7], [-2.1, 2.97, 13.69], [-2.1, 0.0, 13.69], [-4.2, 0.0, 15.79], [-4.2, 2.97, 15.79], [-2.1, 2.97, 17.89], [-2.1, 0.0, 17.89], [-4.2, 0.0, 20.0], [-4.2, 2.97, 20.0], [-2.1, 2.97, 22.1], [-2.1, 0.0, 22.1], [-4.22, 0.01, 24.18], [-4.34, 3.0, 24.3], [-2.16, 2.89, 26.41], [-2.06, 5.91, 26.2], [-4.35, 0.13, 28.32], [-4.7, 2.8, 28.74], [-8.41, 0.22, 7.45], [-0.0, 2.88, 7.52], [-6.31, 3.02, 9.37], [-6.3, 0.03, 9.3], [-0.0, 0.08, 11.67], [-8.4, 2.87, 11.7], [-6.3, 2.97, 13.69], [-6.3, 0.0, 13.69], [0.0, 0.0, 15.79], [0.0, 2.97, 15.79], [-6.3, 2.97, 17.89], [-6.3, 0.0, 17.89], [0.0, 0.0, 20.0], [0.0, 2.97, 20.0], [-6.3, 2.97, 22.1], [-6.3, 0.0, 22.1], [-0.06, 5.95, 24.18], [-0.15, 2.94, 24.27], [-6.34, 2.99, 26.42], [-6.16, 0.12, 26.23], [-0.04, 5.87, 28.22], [-0.48, 2.54, 28.76], [-1.25, 3.32, 48.54], [-5.09, 3.32, 48.53], [-7.37, 1.62, 47.9], [-3.17, 4.41, 47.8], [-5.28, 1.52, 47.63], [-1.05, 1.52, 47.63], [-7.37, 4.01, 47.79], [-3.17, 1.05, 47.43], [-0.61, 5.51, 46.66], [-5.72, 5.51, 46.66], [-0.77, 2.44, 45.91], [-5.57, 2.44, 45.91], [-3.17, 4.06, 45.54], [-7.37, 0.98, 45.12], [-5.27, 4.31, 44.98], [-1.07, 4.31, 44.97], [-3.17, 1.64, 44.85], [-7.37, 4.5, 44.45], [-1.56, 0.08, 43.84], [-4.77, 0.08, 43.83], [-1.54, 3.08, 43.33], [-4.79, 3.07, 43.34], [-7.38, 1.55, 42.76], [-3.17, 4.6, 42.32], [-5.27, 1.33, 42.21], [-1.06, 1.33, 42.21], [-7.38, 4.0, 42.11], [-3.17, 1.11, 41.66], [-0.6, 5.52, 41.09], [-5.76, 5.54, 41.08], [-0.6, 2.55, 40.57], [-5.75, 2.56, 40.57], [-3.17, 4.08, 40.0], [-7.38, 1.03, 39.55], [-5.27, 4.3, 39.44], [-1.07, 4.3, 39.44], [-3.16, 1.63, 39.34], [-7.38, 4.51, 38.89], [-1.53, 0.11, 38.32], [-4.78, 0.1, 38.31], [-1.54, 3.08, 37.8], [-4.79, 3.07, 37.81], [-7.38, 1.55, 37.23], [-3.17, 4.6, 36.78], [-5.27, 1.33, 36.67], [-1.06, 1.33, 36.68], [-7.38, 4.0, 36.57], [-3.17, 1.11, 36.12], [-0.6, 5.52, 35.55], [-5.76, 5.54, 35.55], [-0.63, 2.59, 35.04], [-5.72, 2.59, 35.04], [-3.18, 4.14, 34.39], [-7.38, 1.03, 34.01], [-5.27, 4.33, 33.91], [-1.06, 4.33, 33.91], [-3.17, 1.64, 33.8], [-7.38, 4.5, 33.36], [-1.33, 0.27, 32.98], [-5.04, 0.27, 32.95], [-1.54, 3.14, 32.2], [-4.86, 3.21, 32.15], [-7.37, 1.67, 31.64], [-3.1, 4.47, 31.06], [-5.27, 1.28, 31.25], [-1.1, 1.26, 31.23], [-7.31, 4.06, 31.08], [-3.18, 0.94, 31.02], [-0.83, 5.39, 30.31], [-5.71, 5.59, 30.12]], "largest_force_eV_per_A": 0.053}, "notes_on_the_results": {"warnings": ["Spin–orbit coupling may close or invert PbS's gap, so its edges may be out by a few tenths of an eV.", "In the slab of LaScO₃, the elements' potentials have shifted from the bulk's by amounts that differ by 0.36 eV, and their mean places its edges.", "The comparison with measurements had no search of the whole zone, and took every spin–orbit shift from r²SCAN, so it doesn't test how the edges of PbS are found here."], "why_null": "Values of other_endings that aren't known to be sound are left out."}, "run_times": ["structure search with the learned potential PET-MAD and D3 (114 atoms): 228 s on 16 vCPUs (AMD EPYC).", "r²SCAN+rVV10 potentials and edges of a bulk crystal in our DFT code, 2 runs (2 to 20 atoms): 5 to 11 s each on 16 vCPUs (AMD EPYC).", "HSE06 band edges of a bulk crystal in our DFT code (2 atoms): 8 s on 16 vCPUs (AMD EPYC).", "HSE06 band edges of a bulk crystal in our DFT code (20 atoms): 10 s on 60 vCPUs (AMD EPYC).", "r²SCAN+rVV10 relaxation of a slab in our DFT code, 5 runs (44 to 114 atoms): 31 to 446 s each on 16 vCPUs (AMD EPYC, Intel Xeon).", "r²SCAN+rVV10 single point of a slab in our DFT code, 5 runs (44 to 114 atoms): 41 to 247 s each on 16 vCPUs (AMD EPYC, Intel Xeon).", "HSE06 band edges of PbS, at listed points and over the zone, in our DFT code (2 atoms): 9 s on 16 vCPUs (AMD EPYC).", "HSE06 band edges of PbS over the zone, without and with spin–orbit coupling, each started from r²SCAN, in our DFT code (2 atoms): 54 s on 16 vCPUs (Intel Xeon).", "HSE06 band edges of LaScO₃, at listed points and over the zone, in our DFT code (20 atoms): 21 s on 16 vCPUs (AMD EPYC)."]}